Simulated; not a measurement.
{"series": "Pairs of Nb on a site of Hf with a defect between the sites in monoclinic HfO2, at the charge -1", "what_changes": "the partner", "about": "These values are gathered from the members' own records, and the series may have further members that aren't given here. A pair of members is compared in the methods that have both. The methods disagree on it if two put it in opposite orders, each by more than any stated margin, and it's otherwise too close to tell if one is within that margin. Signs are counted likewise. A percentage is null where the mean size is within the margin. Agreement between methods doesn't show that they're right.", "quantities": [{"quantity": "the relaxation volume with the Fermi level tied to the valence band's edge, in Å³", "methods_and_checks": ["Plane-wave PAW DFT, from supercells' stresses, with each method on its own lattice. Against measurements, and as a share of their mean size, HSE06 missed the volumes of 12 dopants in Si, Ge, GaAs and diamond by 20% on average, the pressure shifts of 16 levels in Si, Ge, GaAs and InP by 19%, and the traceless dipoles of 6 defects in Si and diamond by 26%, with every clear sign right. Most of those levels' shifts are largely the band's own. No other host was checked, and so no oxide or nitride."], "members": [{"member": "an interstitial F", "HSE06": 1.3, "DD-r²SCAN": 2.6, "r²SCAN": 2.8}, {"member": "an interstitial H", "HSE06": 0.9, "DD-r²SCAN": 2.4, "r²SCAN": 2.4}, {"member": "an interstitial O", "HSE06": -2.3, "DD-r²SCAN": -1.2, "r²SCAN": -0.8}], "agreement": {"margin": 0.7, "all methods": {"on_each_member's_sign": {"agree": 3, "disagree": 0}, "on_each_pair's_order": {"agree": 2, "disagree": 0, "too_close_to_tell": 1}}, "DD-r²SCAN against HSE06": {"on_each_member's_sign": {"agree": 3, "disagree": 0}, "on_each_pair's_order": {"agree": 2, "disagree": 0, "too_close_to_tell": 1}, "mean_difference": 1.3, "mean_absolute_difference_as_percent_of_the_mean_size": 86.7, "mean_absolute_difference_in_changes_between_members_as_percent_of_their_mean_size": 11.1}, "r²SCAN against HSE06": {"on_each_member's_sign": {"agree": 3, "disagree": 0}, "on_each_pair's_order": {"agree": 2, "disagree": 0, "too_close_to_tell": 1}, "mean_difference": 1.5, "mean_absolute_difference_as_percent_of_the_mean_size": 100.0, "mean_absolute_difference_in_changes_between_members_as_percent_of_their_mean_size": 0.0}}}]}